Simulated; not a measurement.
{"material": "I4₁/amd YSi₂(103) on P-3m1 SbTe(0001)", "family": "metals on semiconductors and insulators", "design": {"substrate": "SbTe", "film": "YSi2", "fit": 1}, "method": "Our DFT code. r²SCAN+rVV10 with PAW at 480 eV and a dipole correction, on two stoichiometric slabs that meet at one interface, in vacuum. A metal's slab is about 12 Å thick, and another's about 18 to 22 Å, or less in the densest crystals. The learned potential PET-MAD, with D3, thins the strained film, relaxes each slab's far face, and searches the placings of a few stored endings. It moves a magnetic metal, and some other magnets, only as a whole, and those thin as a usual metal does. For up to three pairs of endings, DFT then relaxes up to 6 Å on each side of the interface, with the rest of the film rigid, and the same atoms of each slab alone. The values are those of the pair with the highest work of separation less the cost of its two cuts, which is the potential's less what the bare slabs gain in DFT. Band edges are the unstrained bulk crystals' in HSE06, plus spin–orbit shifts from r²SCAN in VASP where an element is as heavy as Cu (in a magnet, only with Se, Br, Te or I). They are lined up by the atoms' potentials in each slab's middle, and followed to the interface along any field there. Where a metal's carriers enter r²SCAN's own bands, they are read just behind the relaxed atoms. The crystals were relaxed once beforehand in VASP's r²SCAN+rVV10, and PET-MAD ranked their faces.", "check_against_measurements": {"summary": "The barriers were compared with published measurements on 249 pairs, whatever face was measured and with a pair's two barriers related by its measured gap, and were 0.45 eV off for electrons and 0.53 for holes (root mean square), with the largest misses on wide gaps. Their differences between two substrates under one metal beat predicting none, though for electrons only narrowly without the gaps of over 5 eV, but those between two metals on one substrate didn't: they were 0.44 eV off against 0.38, though 70% of those measured at 0.2 eV or more had the right sign. The works were compared with those of 62 pairs, mostly from liquid drops on ceramics or glass and then raised by 28% (the median by which the solid metals' calculated surface energies exceed their liquids' measured surface tensions), and were 0.76 J/m² too high on average, most of all on nitrides, SiC and diamond, and their differences were worse than predicting none (1.04 against 0.54 J/m²). The dipole is unchecked. Where two metals' barriers were calculated to differ by 0.65 eV or more, the measured difference was typically a third of that, so a ranking of metals is the calculation's, and may not hold in real contacts. The 25 electron barriers that were calculated at 0.6 eV or less, with 1.5 eV or more for holes, were 0.5 eV too low on average. About a fifth of the library was added after this comparison: most of its magnets, ordered alloys and semimetals, every crystal of over 24 atoms, and those with Pr, Nd or a noble gas. Eleven electron barriers with those metals, seven of them Cr's, were then 0.77 eV off, or 0.43 without Cr on BN, which was 2.2 eV too low. Three more were stopped unfinished.", "properties": {"electron barrier": {"bar": "missed, with an error in a change of substrate of 0.63 eV, against a bar of 0.40 and 1.31 for predicting no change", "least_change_taken_as_resolved": "0.65 eV"}, "hole barrier": {"bar": "missed, with an error in a change of substrate of 0.80 eV, against a bar of 0.40 and 1.71 for predicting no change", "least_change_taken_as_resolved": "0.8 eV"}}, "failed": {"a barrier's change between two metals on one substrate": "an error of 0.44 eV, against a bar of 0.40 and 0.38 for predicting no change", "work of separation": "an error in a change of 1.04 J/m², against a bar of 0.45 and 0.54 for predicting no change"}}, "known_limit": "Against measurements of liquid metals on crystals with a gap, this method's works of separation did worse than predicting no change. They are those of ideal, clean faces, and can be many times the measured ones, above all on diamond, SiC and nitrides.", "no_result": "The band edges of bulk SbTe couldn't be calculated, so no DFT was run on the interface. The electrons did not reach self-consistency.", "run_times": ["structure search with the learned potential PET-MAD and D3 (156 atoms): 198 s on 16 vCPUs (AMD EPYC).", "r²SCAN+rVV10 potentials and edges of a bulk crystal in our DFT code (12 atoms): 6 s on 16 vCPUs (AMD EPYC).", "HSE06 band edges of a bulk crystal in our DFT code (12 atoms): 38 s on 16 vCPUs (AMD EPYC).", "a step, with no result: 763 s on 16 vCPUs (AMD EPYC)."]}